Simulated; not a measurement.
{"reaction": "Pt(CH3)3Cp + Al(CH3)3 → Pt(CH3)4 + Al(CH3)2Cp", "what": "Exchange of ligands in the gas: Cp on Pt changes places with CH3 on the Al of Al(CH3)3.", "abbreviations": {"Cp": "cyclopentadienyl, C5H5"}, "about": "One reaction of two uncharged molecules in the gas. The first is a precursor for atomic layer or chemical vapour deposition, a fragment of one or the product of its earlier exchanges, and the other a co-reactant, etchant, by-product or radical that it may meet. Such reactions run where doses overlap, and are only analogues of those on a surface. The reaction was listed by rule, so the same pair may react faster in another way, and its molecules may never have been made. Each is taken as a monomer, though some, such as BH3 and many of Al's, dimerise. Formulas show which atoms are joined, and no multiple bonds.", "method": {"program": "PySCF 2.15.1, in Gaussian basis sets with density fitting. Elements beyond Kr have scalar-relativistic core potentials, and lighter ones no relativity.", "search": "The learned potential OrbMol-v2 searched each molecule's shapes, conformers and spins. It sought the path from random guesses with the bonds half made, and by drawing the free molecules together, and followed each saddle down on both sides. Isomers of one complex are taken to interconvert freely.", "structures": "The lowest few forms of each molecule and the lowest path's saddles were relaxed in ωB97X-D3(BJ), in def2-TZVP with def2-SVP on C and H. So were that path's intermediates, and the reactants' complex and the deepest one where the potential binds them by over 34 kJ/mol, in one whole spin. That functional also gave the harmonic vibrations (by finite differences), the dipoles, the Mayer bond orders and the Hirshfeld charges, whose free atoms are spherical, spin-restricted Hartree–Fock ones.", "energies": "Single points on those structures in def2-TZVPD, with no counterpoise correction. ωB97M-V is the main method, and each molecule has the spin that is lowest in it. Open shells are unrestricted, and so is a singlet saddle, pair's complex or molecule with a partly filled d shell, where ωB97X-D3(BJ) finds that lower. Those states were tested for stability only in that functional, from which the others start. The d⁰ molecules of Cr, Ru and Os were tested too, unless a doubt says otherwise, but are taken as open shells only where all four functionals prefer that by 8 kJ/mol or more, since exact exchange favours it. Other singlet molecules are restricted and untested. r²SCAN has no exact exchange, and usually puts barriers too low. Spin–orbit coupling is left out, but for the levels of free O, OH and halogen atoms, which are from separate first-order PBE0 runs in our DFT code.", "thermal_terms": "Ideal gases at 1 bar, of rigid rotors with unscaled harmonic vibrations, each in one conformer. The entropy of modes under about 100 cm⁻¹ is damped by Grimme's formula. All the methods share these terms.", "rates": "Transition-state theory from the free reactants over each saddle, with Eckart's tunnelling. That is in series with their meeting, as hard spheres 5 Å across, and with the products' parting, by detailed balance with such a meeting (or for a single product, with its falling apart at kT/h). They're forward rates, in the limit of high pressure, with any complex in a steady state. An error of 10 kJ/mol changes one eightfold at 300 °C. The shared entropies' error can be tenfold too, and isn't in the spread."}, "known_errors": ["Against measurements on small molecules, ωB97M-V missed three of our five marks. Its reaction enthalpies are off by 7 kJ/mol on average (8%) in 27 cases with no transition metal, which passed, and by 20 (24%) in 14 with one, which missed. Its 16 rates of abstraction are off threefold on average, which passed. Its 12 other rates are off twentyfold, and their changes between like cases by 106%, which missed. The worst are its only two of transition metals: Ti(NMe2)4 with NH3 is ten million times too slow, for no known reason, and Fe(CO)4 with H2, which changes spin, 20,000 times too fast. Its 20 activation energies are off by 7 kJ/mol (42%), which missed. In that order CCSD(T), which lacks that Ti case, is off by 6%, 16%, elevenfold, eightfold and 21%. Four more cases have no calculated rate. Nearly all the rates are of silanes and germanes, and none is of Mo, W, Ru, Rh or Ir, nor of an exchange between centres, a silylation, an addition to an oxo or a transfer of O.", "In 47 random cases with a rate, most of them small, a separate search from other random starts gave one over ten times higher in 1 (2%), by 300,000 times, and over ten times lower in 2.", "DFT refines only the potential's lowest saddle for a stage, unless that fails. "], "molecules": {"Pt(CH3)3Cp": {"spin": "singlet", "reacting_bonds": ["Pt–C 2.32 Å, order 0.29; summed over that group's 5 donor atoms, 1.37"], "charges_e": ["Pt +0.49"], "dipole_D": 1.34, "symmetry_number": 1}, "Al(CH3)3": {"spin": "singlet", "reacting_bonds": ["Al–C 1.96 Å, order 1.05"], "dipole_D": 0.01, "symmetry_number": 6}, "Pt(CH3)4": {"spin": "singlet", "reacting_bonds": ["Pt–C 2.10 Å, order 0.80"], "charges_e": ["Pt +0.54"], "dipole_D": 0.42, "symmetry_number": 2}, "Al(CH3)2Cp": {"spin": "singlet", "reacting_bonds": ["Al–C 2.26 Å, order 0.42; summed over that group's 5 donor atoms, 1.88"], "charges_e": ["Al +0.50"], "dipole_D": 0.93, "symmetry_number": 1}}, "reaction_enthalpy_at_298_K_kJ_mol": {"ωB97M-V": 128.2, "PW6B95-D3(BJ)": 118.9, "PBE0-D3(BJ)": 119.2, "r²SCAN-D4": 114.3, "range": "13.9 kJ/mol, 12% of their mean size", "signs": "agree"}, "of_which_zero_point_kJ_mol": -2.6, "reaction_entropy_at_298_K_J_mol_K": 8.0, "ωB97M-V_reaction_free_energy_at_1_bar_kJ_mol": {"100 °C": 124.9, "200 °C": 123.5, "300 °C": 122.1, "400 °C": 120.6}, "paths": [{"whole_spin": "singlet", "tries": 64, "path": "The lowest found. A lower one may exist.", "stages": [{"saddle_between": "the reactants' complex and the products' complex, by descents in DFT", "imaginary_mode_cm-1": "111i", "enthalpy_over_the_free_reactants_at_298_K_kJ_mol": {"ωB97M-V": 48.6, "PW6B95-D3(BJ)": 36.9, "PBE0-D3(BJ)": 43.5, "r²SCAN-D4": 34.8, "range": "13.8 kJ/mol, 34% of their mean size", "signs": "agree"}, "of_which_zero_point_kJ_mol": 8.6, "entropy_at_298_K_J_mol_K": -211.8, "parting": ["Pt–C 2.30 Å, order 0.32; summed over that group's 5 donor atoms, 1.02", "Al–C 1.99 Å, order 0.98"], "forming": ["Pt–C 3.02 Å, order 0.15", "Al–C 2.41 Å, order 0.23; summed over that group's 5 donor atoms, 0.31"], "charge_on_the_first_reactants_atoms_e": 0.25, "structure_Å": "Pt 0.00 0.00 0.00; C 1.14 1.29 1.10; H 1.78 0.76 1.82; H 0.44 1.93 1.65; H 1.77 1.91 0.45; C 0.54 1.00 -1.66; H 1.63 1.09 -1.73; H 0.15 0.46 -2.54; H 0.10 2.01 -1.62; C 1.77 -0.98 -0.22; H 1.86 -1.69 0.62; H 2.64 -0.31 -0.23; H 1.73 -1.54 -1.17; C -1.93 -1.12 -1.07; H -1.71 -1.58 -2.03; C -2.37 -1.81 0.12; H -2.58 -2.88 0.15; C -2.73 -0.85 1.08; H -3.08 -1.07 2.09; C -2.52 0.44 0.53; H -2.74 1.39 1.02; C -2.13 0.27 -0.83; H -2.06 1.07 -1.57; Al -0.80 -2.87 1.62; C -2.13 -3.85 2.69; H -2.79 -3.20 3.30; H -2.78 -4.52 2.10; H -1.59 -4.50 3.41; C 0.07 -1.43 2.67; H 1.17 -1.51 2.74; H -0.34 -1.58 3.68; H -0.16 -0.37 2.45; C 0.16 -3.95 0.28; H 1.13 -4.31 0.66; H -0.44 -4.84 0.03; H 0.37 -3.42 -0.66"}], "lowest_complexes_found": [{"what": "the products' complex", "enthalpy_over_the_free_reactants_at_298_K_kJ_mol": {"ωB97M-V": -22.4, "PW6B95-D3(BJ)": -26.8, "PBE0-D3(BJ)": -32.4, "r²SCAN-D4": -37.5, "range": "15.1 kJ/mol, 51% of their mean size", "signs": "agree"}, "entropy_at_298_K_J_mol_K": -225.0, "parting": ["Pt–C 2.56 Å, order 0.21; summed over that group's 5 donor atoms, 0.39", "Al–C 2.07 Å, order 0.74"], "forming": ["Pt–C 2.33 Å, order 0.38", "Al–C 2.06 Å, order 0.68; summed over that group's 5 donor atoms, 1.07"], "other_bonds_between_the_two": ["Pt–Al 2.48 Å, order 0.24", "Pt–C 2.37 Å, order 0.34"], "charge_on_the_first_reactants_atoms_e": 0.05}]}], "rates": {"°C": [100, 200, 300, 400], "log10_rate_constant_cm3_per_molecule_and_s": {"ωB97M-V": [-27.1, -23.3, -21.4, -20.4], "PW6B95-D3(BJ)": [-25.8, -22.2, -20.4, -19.5], "PBE0-D3(BJ)": [-25.8, -22.4, -20.9, -20.0], "r²SCAN-D4": [-25.1, -21.7, -20.1, -19.4], "range": [2.0, 1.6, 1.3, 1.0]}, "ωB97M-V_log10_chance_per_collision": [-17.6, -13.8, -11.9, -11.0], "ωB97M-V_limited_at_300_°C_by": "a saddle", "ωB97M-V_tunnelling_factor_at_the_highest_saddle": [1.0, 1.0, 1.0, 1.0]}, "run_times": ["search over shapes, conformers and spins, with the learned potential OrbMol-v2, 4 runs (13 to 23 atoms): 26 to 211 s each on 4 vCPUs (AMD EPYC, Intel Xeon).", "ωB97X-D3(BJ) relaxations and vibrations, and single points in four functionals, in PySCF, 3 runs (17 to 23 atoms): 467 to 1,538 s each on 8 vCPUs (AMD EPYC).", "ωB97X-D3(BJ) relaxations and vibrations, and single points in four functionals, in PySCF (13 atoms): 320 s on 4 vCPUs (AMD EPYC).", "search for a reaction's path, with the learned potential OrbMol-v2 (36 atoms): 2,714 s on 16 vCPUs (AMD EPYC).", "ωB97X-D3(BJ) saddle search and vibrations, and single points in four functionals, in PySCF (36 atoms): 12,204 s on 16 vCPUs (AMD EPYC).", "ωB97X-D3(BJ) relaxation of a complex, its vibrations, and single points in four functionals, in PySCF (36 atoms): 7,789 s on 16 vCPUs (Intel Xeon)."]}